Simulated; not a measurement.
{"series": "Paramagnetic pairs with B on a site of Si in β-Si₃N₄, at the charge 0", "what_changes": "its partner (a small v is a vacancy)", "about": "These values are gathered from the members' own records, and the series may have further members that aren't given here. A pair of members is compared in the methods that have both. The methods disagree on it if two put it in opposite orders, each by more than any stated margin, and it's otherwise too close to tell if one is within that margin. Signs are counted likewise. A percentage is null where the mean size is within the margin. Agreement between methods doesn't show that they're right.", "quantities": [{"quantity": "the principal hyperfine coupling of ¹⁴N, for the shell and along the axis where it's largest in HSE06, in MHz", "methods_and_checks": ["These are calculated by DFT in VASP, in HSE06, a dielectric-dependent PBE0, r²SCAN and PBEsol, all at HSE06's static structure, with no spin–orbit coupling. Even in the hybrids, a small isotropic part can be off by tens of per cent or more for that reason, as each record's tests on radicals show. Each cell has one k-point. For the same spin density a coupling goes as 1/S. Against measured couplings, HSE06's median error in size was 7% for nuclei other than transition-metal guests' own, which passed our check, and 39% for those, which missed it: d³ and d⁵ ions were too small, and the d⁷ and d⁸ ions of Co, Ni and Cu too large."], "members": [{"member": "C_Si, S = 1/2", "HSE06": 98.8, "DD-PBE0": 98.6, "r²SCAN": 120.0, "PBEsol": 78.6}, {"member": "Ge_Si, S = 1/2", "HSE06": 107.0, "DD-PBE0": 107.0, "r²SCAN": 120.0, "PBEsol": 69.0}, {"member": "Hf_Si, S = 1/2", "HSE06": 94.8, "DD-PBE0": 94.6, "r²SCAN": 108.0, "PBEsol": 63.1}, {"member": "Mg_Si, S = 1/2", "HSE06": 113.0, "DD-PBE0": 113.0, "r²SCAN": 133.0, "PBEsol": 82.7}, {"member": "Ti_Si, S = 1/2", "HSE06": 96.3, "DD-PBE0": 96.3, "r²SCAN": 109.0, "PBEsol": 61.0}], "agreement": {"margin": 1.0, "all methods": {"on_each_member's_sign": {"agree": 5, "disagree": 0}, "on_each_pair's_order": {"agree": 8, "disagree": 2}}, "DD-PBE0 against HSE06": {"on_each_member's_sign": {"agree": 5, "disagree": 0}, "on_each_pair's_order": {"agree": 10, "disagree": 0}, "mean_difference": -0.08, "mean_absolute_difference_as_percent_of_the_mean_size": 0.1, "mean_absolute_difference_in_changes_between_members_as_percent_of_their_mean_size": 1.3}, "r²SCAN against HSE06": {"on_each_member's_sign": {"agree": 5, "disagree": 0}, "on_each_pair's_order": {"agree": 8, "disagree": 0, "too_close_to_tell": 2}, "mean_difference": 16.0, "mean_absolute_difference_as_percent_of_the_mean_size": 15.7, "mean_absolute_difference_in_changes_between_members_as_percent_of_their_mean_size": 51.0}, "PBEsol against HSE06": {"on_each_member's_sign": {"agree": 5, "disagree": 0}, "on_each_pair's_order": {"agree": 8, "disagree": 2}, "mean_difference": -31.1, "mean_absolute_difference_as_percent_of_the_mean_size": 30.5, "mean_absolute_difference_in_changes_between_members_as_percent_of_their_mean_size": 86.2}}}, {"quantity": "the principal hyperfine coupling of ²⁹Si, for the shell and along the axis where it's largest in HSE06, in MHz", "methods_and_checks": ["These are calculated by DFT in VASP, in HSE06, a dielectric-dependent PBE0, r²SCAN and PBEsol, all at HSE06's static structure, with no spin–orbit coupling. Even in the hybrids, a small isotropic part can be off by tens of per cent or more for that reason, as each record's tests on radicals show. Each cell has one k-point. For the same spin density a coupling goes as 1/S. Against measured couplings, HSE06's median error in size was 7% for nuclei other than transition-metal guests' own, which passed our check, and 39% for those, which missed it: d³ and d⁵ ions were too small, and the d⁷ and d⁸ ions of Co, Ni and Cu too large."], "members": [{"member": "C_Si, S = 1/2", "HSE06": 33.5, "DD-PBE0": 33.4, "r²SCAN": 33.5, "PBEsol": 26.8}, {"member": "Ge_Si, S = 1/2", "HSE06": 26.2, "DD-PBE0": 26.1, "r²SCAN": 24.9, "PBEsol": 17.8}, {"member": "Hf_Si, S = 1/2", "HSE06": 24.6, "DD-PBE0": 24.6, "r²SCAN": 23.4, "PBEsol": 16.3}, {"member": "Mg_Si, S = 1/2", "HSE06": -51.2, "DD-PBE0": -51.6, "r²SCAN": -53.0, "PBEsol": -48.0}, {"member": "Ti_Si, S = 1/2", "HSE06": 25.7, "DD-PBE0": 25.7, "r²SCAN": 24.1, "PBEsol": 16.7}], "agreement": {"margin": 1.0, "all methods": {"on_each_member's_sign": {"agree": 5, "disagree": 0}, "on_each_pair's_order": {"agree": 8, "disagree": 0, "too_close_to_tell": 2}}, "DD-PBE0 against HSE06": {"on_each_member's_sign": {"agree": 5, "disagree": 0}, "on_each_pair's_order": {"agree": 9, "disagree": 0, "too_close_to_tell": 1}, "mean_difference": -0.12, "mean_absolute_difference_as_percent_of_the_mean_size": 0.4, "mean_absolute_difference_in_changes_between_members_as_percent_of_their_mean_size": 0.5}, "r²SCAN against HSE06": {"on_each_member's_sign": {"agree": 5, "disagree": 0}, "on_each_pair's_order": {"agree": 8, "disagree": 0, "too_close_to_tell": 2}, "mean_difference": -1.18, "mean_absolute_difference_as_percent_of_the_mean_size": 3.7, "mean_absolute_difference_in_changes_between_members_as_percent_of_their_mean_size": 2.3}, "PBEsol against HSE06": {"on_each_member's_sign": {"agree": 5, "disagree": 0}, "on_each_pair's_order": {"agree": 8, "disagree": 0, "too_close_to_tell": 2}, "mean_difference": -5.84, "mean_absolute_difference_as_percent_of_the_mean_size": 22.1, "mean_absolute_difference_in_changes_between_members_as_percent_of_their_mean_size": 15.3}}}]}